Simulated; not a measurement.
{"formula": "CdB2O2(OH)4", "space_group": "C2/c", "property": "a calculation that gave no result", "of": {"calculation": "Bader's analysis"}, "method": {"name": "Bader's analysis, for the crystal as relaxed in r²SCAN", "program": "dft"}, "notes": ["The remaining notes are on the crystal's structure and ground state.", "The gap in r²SCAN is typically 20 to 30% too narrow, by our tests."], "structure": {"cell": {"a": 9.801, "b": 9.304, "c": 4.465, "beta": 94.45}, "sites": [["Cd", "4e", 0, 0.2083, 0.25], ["H", "8f", 0.1108, 0.4764, 0.3496], ["H", "8f", 0.2024, 0.2857, 0.7201], ["B", "8f", 0.2075, 0.0699, 0.8054], ["O", "8f", 0.1386, 0.4182, 0.1815], ["O", "8f", 0.1432, 0.2031, 0.6866], ["O", "8f", 0.1653, 0.0513, 0.112]], "relaxed_in": "r²SCAN", "starting_structure": "a guess, made by putting other elements into another crystal's structure, and relaxing or resizing it with learned potentials"}, "ground_state": {"method": "r²SCAN", "program": "dft", "energy_above_hull_meV_per_atom": 4, "magnetic_order": "none"}, "notes_on_the_results": {"notes": ["The DFT code has no result, since this run didn't finish."]}, "run_times": {"this_calculation": ["r²SCAN single point with Bader charges, stopped by an error, 3 runs (26 atoms, 192 k-points): 75 s to 1.8 min each on 16 vCPUs, summing to 4.7 min."]}}